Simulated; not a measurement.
{"material": "Fm-3m TaC(100) on P-62m SrP(10-10)", "family": "metals on semiconductors and insulators", "design": {"substrate": "SrP", "film": "TaC", "fit": 1}, "method": "One abrupt interface between two stoichiometric slabs in vacuum, at 0 K, with the film strained to the substrate. Indices are on the axes of each space group's standard setting. Each crystal was relaxed beforehand in r²SCAN+rVV10 in VASP. The learned potential PET-MAD ranked its faces and endings, and with D3 chose the arrangement, and but for magnetic metals and some other magnets set the film's thinning and inner displacements and each slab's far face, which DFT holds as they are. r²SCAN+rVV10 in our DFT code (PAW, 480 eV, dipole correction) relaxed up to 6 Å on each side of the interface, and the same atoms of each slab alone, for up to three pairs of endings. The values are those of the pair with the highest work of separation less the cost of its two cuts, which is the potential's less what the bare slabs gain in DFT. Band edges are those of the unstrained bulk crystals in HSE06, plus any spin–orbit shift from r²SCAN in VASP, lined up by the atoms' potentials in each slab's middle, and followed to the interface along any field there.", "check_against_measurements": {"summary": "The barriers were compared with published measurements on 249 pairs, whatever face was measured and with a pair's two barriers related by its measured gap, and were 0.45 eV off for electrons and 0.53 for holes (root mean square), with the largest misses on wide gaps. Their differences between two substrates under one metal beat predicting none, though for electrons only narrowly without the gaps of over 5 eV, but those between two metals on one substrate didn't: they were 0.44 eV off against 0.38, though 70% of those measured at 0.2 eV or more had the right sign. The works were compared with those of 62 pairs, mostly from liquid drops on ceramics or glass and then raised by 28% (the median by which the solid metals' calculated surface energies exceed their liquids' measured surface tensions), and were 0.76 J/m² too high on average, most of all on nitrides, SiC and diamond, and their differences were worse than predicting none (1.04 against 0.54 J/m²). The dipole is unchecked. Where two metals' barriers were calculated to differ by 0.65 eV or more, the measured difference was typically a third of that, so a ranking of metals is the calculation's, and may not hold in real contacts. The 25 electron barriers that were calculated at 0.6 eV or less, with 1.5 eV or more for holes, were 0.5 eV too low on average. About a fifth of the library was added after this comparison: most of its magnets, ordered alloys and semimetals, every crystal of over 24 atoms, and those with Pr, Nd or a noble gas. Eleven electron barriers with those metals, seven of them Cr's, were then 0.77 eV off, or 0.43 without Cr on BN, which was 2.2 eV too low. Three more were stopped unfinished.", "properties": {"electron barrier": {"bar": "missed, with an error in a change of substrate of 0.63 eV, against a bar of 0.40 and 1.31 for predicting no change", "least_change_taken_as_resolved": "0.65 eV"}, "hole barrier": {"bar": "missed, with an error in a change of substrate of 0.80 eV, against a bar of 0.40 and 1.71 for predicting no change", "least_change_taken_as_resolved": "0.8 eV"}}, "failed": {"a barrier's change between two metals on one substrate": "an error of 0.44 eV, against a bar of 0.40 and 0.38 for predicting no change", "work of separation": "an error in a change of 1.04 J/m², against a bar of 0.45 and 0.54 for predicting no change"}}, "warnings": ["Nothing tests how far the two crystals would react in time, or whether this interface could be grown. Other faces, endings or oxygen contents can give very different values."], "caution": "Some of these results are doubtful; see the notes after them.", "substrate": {"formula": "SrP", "space_group": "P-62m", "lattice_lengths_A": [8.055, 8.055, 6.027], "face": "(10-10)", "cells_in_the_ending": 1, "outer_planes_before_relaxing": "SrP₂, Sr at 0.4 Å, Sr₂P₂ at 2.5 Å", "on_the_relaxed_bare_face": "each element's outermost atom lies at a depth of 0.0 Å for Sr and 0.2 Å for P", "hse06_gap_eV": 1.14, "r2scan_rvv10_gap_without_spin_orbit_coupling_eV": 0.73, "spin_orbit_coupling_included": true, "bare_ionisation_energy_eV": 3.23, "bare_electron_affinity_eV": 2.09}, "film": {"formula": "TaC", "space_group": "Fm-3m", "lattice_lengths_A": [4.455, 4.455, 4.455], "face": "(100)", "cells_in_the_ending": 1, "outer_planes_before_relaxing": "TaC, TaC at 2.2 Å", "on_the_relaxed_bare_face": "each element's outermost atom lies at a depth of 0.0 Å for C and 0.2 Å for Ta", "note": "The lattice lengths are the unstrained crystal's, and the bare levels the strained film's.", "bare_work_function_eV": 3.69}, "fit": "10 cells of TaC(100) on 2 of SrP(10-10), with [011] along [0001], in 97.1 Å² and 216 atoms; the film is strained by +2.3% and −4.3% in the plane and +0.4% along its normal", "values": {"electron_barrier_eV": 0.33, "hole_barrier_eV": 0.81, "work_of_separation_J_per_m2": 1.41, "shortest_distance_across_A": 2.66, "interface_dipole_eV": 1.27}, "standard_errors": {}, "definitions": {"electron_barrier_eV": "The substrate's conduction edge less the Fermi level.", "hole_barrier_eV": "The Fermi level less the substrate's valence edge.", "work_of_separation_J_per_m2": "The energy to part the interface into two relaxed slabs, with the film still strained.", "shortest_distance_across_A": "The shortest distance between an atom of the substrate and one of the film.", "interface_dipole_eV": "How far joining raises the film's levels against the substrate's, from where a common vacuum level puts them."}, "search": ["the learned potential PET-MAD, with D3's dispersion, relaxed 32 placings, and has a work of separation of 1.44 J/m² for this one", "SrP ends, before relaxing and in one cell of its face, in SrP₂, Sr at 0.4 Å, Sr₂P₂ at 2.5 Å", "TaC ends, before relaxing and in one cell of its face, in TaC, TaC at 2.2 Å"], "other_endings": [], "bonding": "shortest distance across 2.66 Å (C–Sr, the film's atom first); contacts within 1.17 times their covalent radii and 0.7 Å of both atoms' shortest: C–Sr 4.1 per nm² at 2.66–2.88 Å, Ta–P 4.1 per nm² at 2.74–2.83 Å, Ta–Sr 6.2 per nm² at 3.31–3.49 Å", "structure": {"cell_A": [[6.027, 0.0, 0.0], [0.0, 16.109, 0.0], [0.0, 0.0, 53.76]], "symbols": "Sr P P Sr Sr Sr P P Sr P P Sr Sr P P Sr Sr Sr P P Sr P P Sr Sr P P Sr Sr Sr P P Sr P P Sr Sr P P Sr Sr Sr P P Sr P P Sr Sr P P Sr Sr Sr P P Sr P P Sr Sr P P Sr Sr Sr P P Sr P P Sr Sr P P Sr Sr Sr P P Sr P P Sr Sr P P Sr Sr Sr P P Sr P P Sr Ta C Ta C Ta C Ta C Ta C Ta C Ta C Ta C Ta C Ta C Ta C Ta C Ta C Ta C Ta C Ta C Ta C Ta C Ta C Ta C Ta C Ta C Ta C Ta C Ta C Ta C Ta C Ta C Ta C Ta C Ta C Ta C Ta C Ta C Ta C Ta C Ta C Ta C Ta C Ta C Ta C Ta C Ta C Ta C Ta C Ta C Ta C Ta C Ta C Ta C Ta C Ta C Ta C Ta C Ta C Ta C Ta C Ta C Ta C Ta C", "substrate_atoms": 96, "positions_from_the_learned_potential_A": [[3.01, 5.83, 7.1], [4.91, 8.03, 7.29], [1.12, 8.03, 7.29], [0.0, 2.64, 7.39], [6.02, 6.46, 9.57], [3.01, 1.12, 9.49], [4.15, 4.02, 9.41], [1.88, 4.03, 9.41], [0.0, 2.8, 11.63], [4.87, 0.0, 11.83], [1.15, 0.0, 11.83], [3.01, 5.48, 12.02], [3.01, 1.45, 13.97], [4.87, 4.03, 14.16], [1.15, 4.03, 14.16], [0.0, 6.83, 14.36], [0.0, 2.45, 16.48], [3.01, 5.15, 16.48], [4.14, 8.05, 16.48], [1.89, 8.05, 16.48], [0.0, 6.83, 18.61], [4.87, 4.03, 18.81], [1.15, 4.03, 18.81], [3.01, 1.45, 19.0], [3.01, 5.48, 20.94], [4.87, 8.05, 21.13], [1.15, 8.05, 21.13], [0.0, 2.8, 21.33], [0.0, 6.48, 23.46], [3.01, 1.12, 23.46], [4.14, 4.03, 23.46], [1.89, 4.03, 23.46], [0.0, 2.8, 25.58], [4.87, 0.0, 25.78], [1.15, 0.0, 25.78], [3.01, 5.48, 25.97], [3.01, 1.45, 27.92], [4.87, 4.03, 28.11], [1.15, 4.03, 28.11], [0.0, 6.8, 28.26], [6.03, 2.49, 30.43], [3.02, 5.22, 30.41], [4.15, 16.1, 30.49], [1.87, 16.1, 30.49], [0.0, 6.87, 32.56], [4.9, 4.18, 32.69], [1.13, 4.18, 32.69], [3.01, 1.81, 32.74], [3.01, 13.89, 7.1], [4.91, 16.09, 7.29], [1.12, 16.08, 7.29], [0.0, 10.7, 7.39], [6.02, 14.52, 9.57], [3.01, 9.17, 9.49], [4.15, 12.08, 9.41], [1.88, 12.08, 9.41], [0.0, 10.86, 11.63], [4.87, 8.05, 11.83], [1.15, 8.05, 11.83], [3.01, 13.53, 12.02], [3.01, 9.51, 13.97], [4.87, 12.08, 14.16], [1.15, 12.08, 14.16], [0.0, 14.88, 14.36], [0.0, 10.51, 16.48], [3.01, 13.21, 16.48], [4.14, 16.11, 16.48], [1.89, 16.11, 16.48], [0.0, 14.88, 18.61], [4.87, 12.08, 18.81], [1.15, 12.08, 18.81], [3.01, 9.51, 19.0], [3.01, 13.53, 20.94], [4.87, 16.11, 21.13], [1.15, 16.11, 21.13], [0.0, 10.86, 21.33], [0.0, 14.54, 23.46], [3.01, 9.18, 23.46], [4.14, 12.08, 23.46], [1.89, 12.08, 23.46], [0.0, 10.86, 25.58], [4.87, 8.05, 25.78], [1.15, 8.05, 25.78], [3.01, 13.53, 25.97], [3.01, 9.51, 27.92], [4.87, 12.08, 28.11], [1.15, 12.08, 28.11], [6.03, 14.88, 28.32], [0.0, 10.46, 30.35], [3.02, 13.19, 30.51], [4.15, 8.02, 30.34], [1.88, 8.02, 30.34], [6.03, 14.84, 32.63], [4.91, 11.9, 32.77], [1.13, 11.9, 32.77], [3.02, 9.56, 32.67], [3.02, 9.43, 46.43], [1.51, 7.82, 46.66], [1.51, 11.04, 44.29], [3.02, 9.43, 44.37], [3.02, 9.43, 42.11], [4.52, 11.04, 42.11], [1.51, 11.03, 39.87], [3.02, 9.43, 39.89], [3.02, 9.48, 37.65], [1.5, 11.04, 37.61], [1.5, 11.11, 35.42], [3.02, 9.45, 35.29], [3.02, 6.21, 46.43], [1.51, 4.6, 46.66], [1.51, 7.82, 44.29], [3.02, 6.21, 44.37], [3.02, 6.21, 42.11], [4.52, 7.82, 42.11], [1.51, 7.82, 39.86], [3.02, 6.21, 39.88], [3.02, 6.15, 37.65], [1.51, 7.82, 37.63], [1.52, 7.83, 35.59], [3.02, 6.22, 35.3], [3.02, 2.99, 46.43], [1.51, 1.37, 46.66], [1.51, 4.6, 44.29], [3.02, 2.99, 44.37], [3.02, 2.99, 42.11], [4.52, 4.6, 42.11], [1.51, 4.61, 39.86], [3.02, 3.0, 39.89], [3.02, 3.04, 37.67], [1.51, 4.6, 37.58], [1.51, 4.56, 35.34], [3.02, 2.92, 35.33], [3.02, 15.88, 46.43], [1.51, 14.26, 46.66], [1.51, 1.37, 44.29], [3.02, 15.87, 44.37], [3.02, 15.87, 42.11], [4.52, 1.37, 42.11], [1.51, 1.39, 39.88], [3.02, 15.88, 39.92], [3.02, 15.88, 37.75], [1.51, 1.38, 37.68], [1.49, 1.34, 35.64], [3.02, 15.87, 35.29], [3.02, 12.65, 46.43], [1.51, 11.04, 46.66], [1.51, 14.26, 44.29], [3.02, 12.65, 44.37], [3.02, 12.65, 42.11], [4.52, 14.26, 42.11], [1.51, 14.26, 39.89], [3.02, 12.64, 39.92], [3.02, 12.6, 37.72], [1.52, 14.26, 37.69], [1.53, 14.27, 35.64], [3.02, 12.7, 35.44], [0.01, 9.43, 46.43], [4.53, 7.82, 46.66], [4.52, 11.04, 44.29], [0.0, 9.43, 44.37], [0.0, 9.43, 42.11], [1.51, 11.04, 42.11], [4.52, 11.03, 39.87], [0.0, 9.42, 39.89], [0.0, 9.47, 37.67], [4.53, 11.04, 37.61], [4.54, 11.11, 35.42], [0.01, 9.43, 35.28], [0.01, 6.21, 46.43], [4.53, 4.6, 46.66], [4.52, 7.82, 44.29], [0.0, 6.21, 44.37], [0.0, 6.21, 42.11], [1.51, 7.82, 42.11], [4.52, 7.82, 39.86], [0.0, 6.21, 39.88], [0.0, 6.16, 37.65], [4.52, 7.82, 37.63], [4.52, 7.83, 35.59], [0.01, 6.23, 35.29], [0.01, 2.99, 46.43], [4.53, 1.37, 46.66], [4.52, 4.6, 44.29], [0.0, 2.99, 44.37], [0.0, 2.99, 42.11], [1.51, 4.6, 42.11], [4.52, 4.61, 39.85], [0.0, 3.0, 39.91], [0.01, 3.04, 37.7], [4.53, 4.6, 37.58], [4.53, 4.57, 35.34], [0.01, 2.92, 35.43], [0.01, 15.88, 46.43], [4.53, 14.26, 46.66], [4.52, 1.37, 44.29], [0.0, 15.87, 44.37], [0.0, 15.87, 42.11], [1.51, 1.37, 42.11], [4.52, 1.39, 39.88], [0.0, 15.88, 39.92], [0.0, 15.87, 37.74], [4.53, 1.38, 37.68], [4.55, 1.34, 35.64], [0.01, 15.86, 35.3], [0.01, 12.65, 46.43], [4.53, 11.04, 46.66], [4.52, 14.26, 44.29], [0.0, 12.65, 44.37], [0.0, 12.65, 42.11], [1.51, 14.26, 42.11], [4.52, 14.26, 39.89], [0.0, 12.65, 39.93], [0.0, 12.62, 37.74], [4.52, 14.26, 37.69], [4.51, 14.27, 35.64], [0.01, 12.72, 35.49]], "relaxed_positions_A": [[3.01, 5.83, 7.1], [4.91, 8.03, 7.29], [1.12, 8.03, 7.29], [0.0, 2.64, 7.39], [6.02, 6.46, 9.57], [3.01, 1.12, 9.49], [4.15, 4.02, 9.41], [1.88, 4.03, 9.41], [0.0, 2.8, 11.63], [4.87, 0.0, 11.83], [1.15, 0.0, 11.83], [3.01, 5.48, 12.02], [3.01, 1.45, 13.97], [4.87, 4.03, 14.16], [1.15, 4.03, 14.16], [0.0, 6.83, 14.36], [0.0, 2.45, 16.48], [3.01, 5.15, 16.48], [4.14, 8.05, 16.48], [1.89, 8.05, 16.48], [0.0, 6.83, 18.61], [4.87, 4.03, 18.81], [1.15, 4.03, 18.81], [3.01, 1.45, 19.0], [3.01, 5.48, 20.94], [4.87, 8.05, 21.13], [1.15, 8.05, 21.13], [0.0, 2.8, 21.33], [0.0, 6.48, 23.46], [3.01, 1.12, 23.46], [4.14, 4.03, 23.46], [1.89, 4.03, 23.46], [0.0, 2.8, 25.58], [4.87, 0.0, 25.78], [1.15, 0.0, 25.78], [3.01, 5.48, 25.97], [3.01, 1.45, 27.92], [4.87, 4.03, 28.11], [1.15, 4.03, 28.11], [0.0, 6.81, 28.29], [6.03, 2.48, 30.43], [3.01, 5.21, 30.44], [4.14, 16.11, 30.46], [1.89, 16.11, 30.46], [0.0, 6.83, 32.58], [4.91, 4.15, 32.7], [1.13, 4.15, 32.7], [3.01, 1.79, 32.71], [3.01, 13.89, 7.1], [4.91, 16.09, 7.29], [1.12, 16.08, 7.29], [0.0, 10.7, 7.39], [6.02, 14.52, 9.57], [3.01, 9.17, 9.49], [4.15, 12.08, 9.41], [1.88, 12.08, 9.41], [0.0, 10.86, 11.63], [4.87, 8.05, 11.83], [1.15, 8.05, 11.83], [3.01, 13.53, 12.02], [3.01, 9.51, 13.97], [4.87, 12.08, 14.16], [1.15, 12.08, 14.16], [0.0, 14.88, 14.36], [0.0, 10.51, 16.48], [3.01, 13.21, 16.48], [4.14, 16.11, 16.48], [1.89, 16.11, 16.48], [0.0, 14.88, 18.61], [4.87, 12.08, 18.81], [1.15, 12.08, 18.81], [3.01, 9.51, 19.0], [3.01, 13.53, 20.94], [4.87, 16.11, 21.13], [1.15, 16.11, 21.13], [0.0, 10.86, 21.33], [0.0, 14.54, 23.46], [3.01, 9.18, 23.46], [4.14, 12.08, 23.46], [1.89, 12.08, 23.46], [0.0, 10.86, 25.58], [4.87, 8.05, 25.78], [1.15, 8.05, 25.78], [3.01, 13.53, 25.97], [3.01, 9.51, 27.92], [4.87, 12.08, 28.11], [1.15, 12.08, 28.11], [6.03, 14.88, 28.31], [0.0, 10.46, 30.36], [3.01, 13.19, 30.53], [4.14, 8.03, 30.37], [1.89, 8.03, 30.37], [6.03, 14.89, 32.6], [4.91, 11.96, 32.8], [1.12, 11.96, 32.8], [3.02, 9.6, 32.69], [3.02, 9.43, 46.45], [1.51, 7.82, 46.68], [1.51, 11.04, 44.3], [3.02, 9.43, 44.38], [3.02, 9.43, 42.13], [4.52, 11.04, 42.13], [1.51, 11.03, 39.87], [3.02, 9.42, 39.91], [3.02, 9.48, 37.67], [1.51, 11.05, 37.65], [1.5, 11.11, 35.47], [3.02, 9.45, 35.35], [3.02, 6.21, 46.45], [1.51, 4.6, 46.68], [1.51, 7.82, 44.3], [3.02, 6.21, 44.38], [3.02, 6.21, 42.13], [4.52, 7.82, 42.13], [1.51, 7.82, 39.85], [3.02, 6.21, 39.9], [3.02, 6.15, 37.66], [1.51, 7.82, 37.62], [1.51, 7.83, 35.57], [3.02, 6.22, 35.31], [3.02, 2.99, 46.45], [1.51, 1.37, 46.68], [1.51, 4.6, 44.3], [3.02, 2.99, 44.38], [3.02, 2.99, 42.13], [4.52, 4.6, 42.13], [1.51, 4.6, 39.86], [3.02, 2.99, 39.91], [3.02, 3.04, 37.67], [1.51, 4.59, 37.61], [1.51, 4.55, 35.38], [3.02, 2.93, 35.36], [3.02, 15.87, 46.45], [1.51, 14.26, 46.68], [1.51, 1.37, 44.3], [3.02, 15.87, 44.38], [3.02, 15.87, 42.13], [4.52, 1.37, 42.13], [1.51, 1.38, 39.87], [3.02, 15.88, 39.93], [3.02, 15.88, 37.73], [1.51, 1.39, 37.67], [1.49, 1.34, 35.62], [3.02, 15.87, 35.26], [3.02, 12.65, 46.45], [1.51, 11.04, 46.68], [1.51, 14.26, 44.3], [3.02, 12.65, 44.38], [3.02, 12.65, 42.13], [4.52, 14.26, 42.13], [1.51, 14.27, 39.88], [3.02, 12.65, 39.93], [3.02, 12.6, 37.72], [1.51, 14.25, 37.68], [1.52, 14.26, 35.62], [3.02, 12.68, 35.47], [0.01, 9.43, 46.45], [4.53, 7.82, 46.68], [4.52, 11.04, 44.3], [0.0, 9.43, 44.38], [0.0, 9.43, 42.13], [1.51, 11.04, 42.13], [4.53, 11.03, 39.87], [0.0, 9.42, 39.91], [0.0, 9.48, 37.68], [4.52, 11.05, 37.65], [4.54, 11.11, 35.47], [0.0, 9.44, 35.3], [0.01, 6.21, 46.45], [4.53, 4.6, 46.68], [4.52, 7.82, 44.3], [0.0, 6.21, 44.38], [0.0, 6.21, 42.13], [1.51, 7.82, 42.13], [4.52, 7.82, 39.85], [0.0, 6.21, 39.9], [0.0, 6.15, 37.65], [4.52, 7.82, 37.62], [4.52, 7.83, 35.57], [0.0, 6.22, 35.33], [0.01, 2.99, 46.45], [4.53, 1.37, 46.68], [4.52, 4.6, 44.3], [0.0, 2.99, 44.38], [0.0, 2.99, 42.13], [1.51, 4.6, 42.13], [4.52, 4.6, 39.86], [0.0, 2.99, 39.92], [0.0, 3.04, 37.69], [4.52, 4.59, 37.61], [4.52, 4.55, 35.38], [0.0, 2.94, 35.45], [0.01, 15.87, 46.45], [4.53, 14.26, 46.68], [4.52, 1.37, 44.3], [0.0, 15.87, 44.38], [0.0, 15.87, 42.13], [1.51, 1.37, 42.13], [4.52, 1.38, 39.87], [0.0, 15.88, 39.93], [0.0, 15.86, 37.72], [4.53, 1.39, 37.67], [4.54, 1.34, 35.62], [0.0, 15.85, 35.29], [0.01, 12.65, 46.45], [4.53, 11.04, 46.68], [4.52, 14.26, 44.3], [0.0, 12.65, 44.38], [0.0, 12.65, 42.13], [1.51, 14.26, 42.13], [4.52, 14.27, 39.88], [0.0, 12.65, 39.93], [0.0, 12.61, 37.72], [4.52, 14.25, 37.68], [4.51, 14.26, 35.62], [0.0, 12.7, 35.5]], "largest_force_eV_per_A": 0.047}, "notes_on_the_results": {"known_limit": "Against measurements of liquid metals on crystals with a gap, this method's works of separation did worse than predicting no change. They are those of ideal, clean faces, and can be many times the measured ones, above all on diamond, SiC and nitrides. ", "warnings": ["Alone, the slab of SrP has states deep in its gap, as a face that isn't fully reconstructed does. Its bare levels, the dipole and the work may therefore be far from a real surface's, and so may the line-up where the crystals hardly bond."]}, "run_times": ["structure search with the learned potential PET-MAD and D3 (216 atoms): 230 s on 16 vCPUs (AMD EPYC).", "r²SCAN+rVV10 potentials and edges of a bulk crystal in our DFT code (12 atoms): 7 s on 16 vCPUs (AMD EPYC).", "HSE06 band edges of a bulk crystal in our DFT code (12 atoms): 15 s on 16 vCPUs (AMD EPYC).", "r²SCAN+rVV10 relaxation of a slab in our DFT code, 3 runs (96 to 216 atoms): 212 to 1,138 s each on 16 vCPUs (Intel Xeon).", "r²SCAN+rVV10 single point of a slab in our DFT code (216 atoms): 245 s on 60 vCPUs (Intel Xeon).", "r²SCAN+rVV10 single point of a slab in our DFT code, 2 runs (96 to 120 atoms): 143 to 147 s each on 16 vCPUs (Intel Xeon)."]}